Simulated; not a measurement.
{"formula": "V14MoAl", "space_group": "Cmmm", "property": "magnetic ground state among collinear orders", "method": {"name": "r²SCAN", "program": "dft", "known_error": "On metals of V to Ni other than oxides and halides in our tests, it told rightly whether a magnet has a net moment or is an antiferromagnet in 82 of 96, made strong magnets' net moments 14% too large on average, and gave moments to 13 of 22 that have no magnetic order. Its competing phases and elements may have used any of our builds. Put on one zero, their energies agreed within 0.13 meV per atom in nine of ten, but about one magnetic run in fifty ended in another state."}, "notes": ["The moments are spins alone, and a site's is that within a sphere whose radius is about 0.4 of its atom's shortest bond.", "A label such as V1 counts that element's sites, in the structure's order.", "Plain r²SCAN's moments in the antiferromagnetic metals that we tested were about right where the measured ones are large, but 1 to 2 μB too high where those are about 2 μB or less. Plain r²SCAN also gives moments, small or large, to many metals that have no magnetic order."], "caution": "Some of these results are doubtful; see the notes after them.", "values": {"magnetic_order": "antiferromagnetic", "kind_of_order_is_decided_in_this_method": true, "net_moment_μB_per_formula_unit": 0.0, "site_moments_μB": {"V1": [0.86, -0.86], "V2": [0.27, -0.27], "V3": [0.78, -0.78, 0.44, -0.44], "V4": [0.8, -0.8, 0.61, -0.61], "V5": [0.89, -0.89, 0.19, -0.19], "V6": [0.75, -0.75, 0.33, -0.33]}, "list_of_orders": [{"order": "the ground state's order (spins opposed in 3/4 of the V3–V5 pairs at 2.55 Å and all of the V6–V6 pairs at 2.87 Å)", "energy_meV_per_magnetic_atom": -5.2}, {"order": "spins opposed in all of the V6–V6 pairs at 2.87 Å (0.6 μB on only 62% of the V)", "energy_meV_per_magnetic_atom": -1.5}, {"order": "parallel spins (0.4 μB on only 23% of the V)", "energy_meV_per_magnetic_atom": 0}]}, "structure": {"cell": {"a": 6.025, "b": 8.675, "c": 8.364}, "sites": [["V", "2a", 0, 0, 0], ["V", "2b", 0.5, 0, 0], ["V", "4e", 0.25, 0.25, 0], ["V", "4f", 0.25, 0.25, 0.5], ["V", "8n", 0, 0.2431, 0.2476], ["V", "8o", 0.2615, 0, 0.2429], ["Mo", "2c", 0.5, 0, 0.5], ["Al", "2d", 0, 0, 0.5]], "relaxed_in": "r²SCAN", "starting_structure": "a guess, made by putting other elements into another crystal's structure, and relaxing or resizing it with learned potentials"}, "ground_state": {"method": "r²SCAN", "program": "dft", "energy_above_hull_meV_per_atom": 30}, "notes_on_the_results": {"notes": ["By their coarse meshes of k-points, the list's energies can be several meV off.", "Spins are opposed in all of the V3–V5 pairs at 2.56 Å and in all of the V1–V6 pairs at 2.57 Å. The spins form alternating (110) layers, 1.2 to 2.5 Å apart. DFT often gives a metal weak moments that the real one lacks, so this one's may not be real.", "This is the lowest state found from 17 collinear starts. The list's distances and energies, per magnetic atom, are from rougher runs with fewer k-points, on the structure relaxed from parallel spins. With the two compared states relaxed and with the full k-points, this state lies 8.7 meV per magnetic atom below parallel spins. The list leaves out the state without moments, which lies at +1.1. The atoms that count as magnetic here are 4/7 of the V.", "In its magnetic order, a distortion strains the crystal by up to 0.4% and shifts atoms by up to 0.03 Å, which is averaged out in the structure that is given."]}}